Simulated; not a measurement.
{"formula": "Ca2HfS4", "space_group": "Cmmm", "property": "elastic stiffness", "method": {"name": "r²SCAN, from the stresses under strains of about 1% with the atoms relaxed, at 0 K", "program": "dft", "known_error": "In our tests of r²SCAN on semiconductors and insulators without moments, the bulk modulus was typically 6% from the measured one (167 crystals), and the shear modulus 4%, mostly too high (57)."}, "notes": ["The constants are the independent ones, in Voigt's notation, with x along a and y in the plane of a and b.", "The first three moduli are a polycrystal's, as Hill's means of Reuss's and Voigt's bounds, and they give the sound speeds and the Debye temperature. The hydrostatic bulk modulus is a single crystal's, in the limit of zero pressure. The minimum conductivity is Cahill's estimate of what vibrations alone would carry in the same solid fully disordered, at high temperature, and isn't the crystal's.", "An elastically stable crystal can still have unstable vibrations.", "The values leave out spin–orbit coupling.", "The remaining notes are on the crystal's structure and ground state.", "The gap in r²SCAN is typically 20 to 30% too narrow, by our tests."], "values": {"bulk_modulus_GPa": 48.8, "shear_modulus_GPa": 33.6, "young_modulus_GPa": 81.9, "poisson_ratio": 0.22, "elastically_stable": true, "elastic_constants_GPa": {"C11": 75.2, "C12": 24.6, "C13": 30.2, "C22": 99.7, "C23": 19.9, "C33": 121, "C44": 30.2, "C55": 38.6, "C66": 28.7}, "density_g_per_cm3": 3.69, "hydrostatic_bulk_modulus_GPa": 48.1, "bulk_modulus_bounds_GPa": [48.1, 49.5], "shear_modulus_bounds_GPa": [32.9, 34.2], "universal_anisotropy_index": 0.23, "bulk_over_shear_modulus": 1.45, "young_moduli_along_x_y_z_GPa": [63.7, 90.7, 108], "linear_compressibilities_along_x_y_z_per_TPa": [9.11, 6.81, 4.87], "longitudinal_sound_speed_km_per_s": 5.03, "transverse_sound_speed_km_per_s": 3.02, "mean_sound_speed_km_per_s": 3.34, "debye_temperature_K": 340, "minimum_lattice_thermal_conductivity_W_per_m_K": 0.72}, "structure": {"cell": {"a": 8.13, "b": 11.184, "c": 3.828}, "sites": [["Ca", "4e", 0.25, 0.25, 0], ["Hf", "2c", 0.5, 0, 0.5], ["S", "4g", 0.286, 0, 0], ["S", "4j", 0, 0.2713, 0.5]], "relaxed_in": "r²SCAN", "starting_structure": "a guess, made by putting other elements into another crystal's structure, and relaxing or resizing it with learned potentials"}, "ground_state": {"method": "r²SCAN", "program": "dft", "energy_above_hull_meV_per_atom": 4, "magnetic_order": "none"}, "run_times": {"this_property": ["r²SCAN relaxation in a fixed cell for the elastic constants, 6 runs (7 atoms, 120 k-points): from 7 s to 12 s (both of those: 3 steps) on 16 vCPUs (AMD EPYC), summing to 59 s.", "r²SCAN relaxation in a fixed cell for the elastic constants (7 atoms, 120 k-points, 1 step): 11 s on 4 vCPUs (AMD EPYC).", "Together these used 16 vCPU-minutes."]}}